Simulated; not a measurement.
{"interface": "coincidence interface of IrAl(110) with O-terminated α-quartz SiO2(0001)", "series": ["Clean interfaces of IrAl(110) with liners and caps", "Clean interfaces of conductors with O-terminated α-quartz SiO2(0001)"], "method": "Plane-wave PAW r²SCAN in our DFT code, at 0 K, with a smooth cutoff centred on 570 eV. The cell is a superlattice of 228 atoms and 127 Å², with no vacuum. The wire, IrAl, has its own lattice, and its partner is strained to fit. The atoms and the period were relaxed with 3×2 k-points in the plane and 0.25 eV of Gaussian smearing. The works are from single points with 5×3 k-points and 0.2 eV, extrapolated to no smearing, each with a search for lower electronic states, magnetic ones included. The superlattice's k-points are staggered along z on purpose, for which our DFT code can warn of an asymmetric mesh. A parted cell has 13 Å of vacuum and a dipole correction, and was shaken and relaxed, with the atoms at the superlattice's second interface held. No reconstruction of a bare face was searched for. r²SCAN+rVV10, PBEsol and RPBE are single points on those structures, scaled to their own volumes of IrAl.", "search": "The learned potentials PET-MAD-XS and PET-MAD proposed forms of a slab, in three independent searches. They made 224 relaxations and 288 short anneals, over translations of one crystal and over the number of IrAl formula units at the interface. DFT's low forms then had 8 anneals of 20 ps on another learned potential. The first three searches were then repeated from new seeds, and DFT's low forms had 32 more anneals, of 40 ps. The orientation and the partner's termination were chosen, and not searched. The interface was kept sharp, so mixing and reaction weren't tried. The wire's termination was chosen too, and it kept its formula, though a real interface may be richer in one of its elements. r²SCAN relaxed 32 of the forms. The lowest (on the finer mesh, where several were close), or a more symmetric one within 0.03 eV of it, was closed into the superlattice, whose second interface is as cut. That was relaxed again when shaken, and with the wire's unlike atoms exchanged as the potential proposed. That led to a lower form once, and the last is given.", "known_errors": "On the same structures of nine interfaces with small repeats and no magnetic metal, two of them with compound wires, VASP's r²SCAN (with rVV10 for one), on other k-points, gave works of separation within 0.05 J/m², and within 1.4%, of our DFT code's. In 12 interfaces with elemental wires that were drawn at random, and in five on SiO2, further anneals of twice the length, from another seed, found no form over 0.05 eV lower. No conductor's thickness was tested. A real liner is often amorphous, off its formula, oxidised or mixed with the wire, and a small cell has no widely spaced misfit dislocations.", "lab_check": "This sort missed its lab check, of works of adhesion. Differences between pairs were off by 1.35 J/m², or 143% of their measured size. Ours was the weakest of the one to three interfaces that we calculated for a pair. Those are at 0 K, and their bare faces can be far more reactive than real ones, while most measurements were made hot.", "doubts": ["Some of these results are doubtful; see the notes after them."], "works": {"about": "The work of adhesion parts the two materials, and leaves a perfect face of IrAl, for which any atoms come from or go to its bulk. Where the interface had moved the partner's atoms far, its face was also relaxed as cut, and the lower one counts. The work of separation leaves each face with the atoms that it had at the interface, in the nearest minimum, which needn't be their lowest. The last work parts the wire itself, and leaves its 26 nearest atoms in the cell on the partner, in the nearest minimum. The cut just behind its first, partial layer wasn't tried, and may be weaker.", "work_of_adhesion_J_m2": {"r²SCAN": 5.23, "r²SCAN+rVV10": 5.55, "PBEsol": 4.95, "RPBE": 4.3}, "work_of_separation_J_m2": {"r²SCAN": 6.38, "r²SCAN+rVV10": 6.69, "PBEsol": 6.03, "RPBE": 5.33}, "work_of_parting_within_the_wire_J_m2": {"r²SCAN": 3.75, "r²SCAN+rVV10": 4.3, "PBEsol": 4.01, "RPBE": 3.08}, "bonds_that_the_partners_bare_face_formed_in_r²SCAN_A": {"O-O": [1.61, 1.61, 1.61, 1.61, 1.61, 1.62]}, "weaker_cut_by_the_works_of_separation_and_of_parting": {"within the wire": ["r²SCAN", "r²SCAN+rVV10", "PBEsol", "RPBE"]}}, "r²SCAN": {"surface_cells_of_wire_and_partner": [10, 6], "angle_between_their_shortest_lattice_vectors_deg": 0.0, "wire_strain_percent": 0, "partner_principal_strains_percent": [1.4, -0.6], "wire_thickness_A": 12.9, "partner_thickness_A": 11.5, "wire_atoms_in_a_full_layer": 20, "wire_atoms_added_at_the_interface": 6, "wires_outer_layers": [{"atoms": 6, "spacing_from_the_partners_first_layer_A": 0.51}, {"atoms": 20, "spacing_from_the_partners_first_layer_A": 2.4}], "pairs_across_the_interface": {"Al-O": {"shortest_A": 1.7, "within_2.24_A": {"pairs_per_nm2": 14.2, "mean_A": 1.84}}, "Al-Si": {"shortest_A": 3.0}, "Ir-O": {"shortest_A": 3.05}, "Ir-Si": {"shortest_A": 4.02}}, "layers": {"the wire's first layer": {"Al": {"atoms": 6, "bader_charge_e": 2.39, "range_of_heights_A": 0.35}}, "the wire's second layer": {"Al": {"atoms": 7, "bader_charge_e": 2.17, "range_of_heights_A": 0.75}, "Ir": {"atoms": 13, "bader_charge_e": -1.85, "range_of_heights_A": 0.46}}, "the partner's first layer": {"O": {"atoms": 6, "bader_charge_e": -1.75, "range_of_heights_A": 0.84}}, "the wire's middle": {"Al": {"atoms": 20, "bader_charge_e": 2.33}, "Ir": {"atoms": 20, "bader_charge_e": -2.22}}, "the partner's middle": {"O": {"atoms": 24, "bader_charge_e": -1.68}, "Si": {"atoms": 8, "bader_charge_e": 3.37}}}, "work_functions_of_the_bare_faces_eV": {"wire": 5.1}, "sum_of_the_sizes_of_the_atoms_moments_muB": {"joined": 0.0, "parted between the materials": 0.0, "parted within the wire": 1.7}, "with_more_or_fewer_of_the_wires_atoms": {"about": "These are on the relaxations' mesh, with atoms taken from or given to bulk IrAl. The search's slabs have only about 8 Å of the wire, with a free face, and could slide and rebuild. They're from before the exchanges, which were tried only on the chosen form. Their silica's far side is bare and held as cut. "}}, "structure": {"about": "The superlattice's repeat, relaxed in r²SCAN, in Å. The interface is at z = 12.19, with the wire below it, and x is the wire's [001].", "cell": [[0.0, -8.467, 0.0], [14.968, 0.0, 0.0], [-0.551, -0.964, 24.381]], "atoms": ["Al 1.731 -2.669 0.030", "Al 10.662 -2.515 0.079", "Ir 3.314 -4.598 0.143", "Ir 6.306 -0.376 0.149", "Ir 6.319 -4.424 0.190", "Ir 3.051 -0.231 0.198", "Ir 0.075 -4.505 0.206", "Ir 0.273 -0.233 0.212", "Ir 9.278 -0.198 0.213", "Ir 12.124 -0.313 0.217", "Ir 9.226 -4.554 0.219", "Ir 12.222 -4.422 0.237", "Al 4.700 -0.443 2.070", "Al 1.729 -4.694 2.086", "Al 4.729 -4.665 2.132", "Al 13.700 -0.437 2.143", "Ir 6.189 -6.797 2.150", "Ir 3.207 -2.557 2.154", "Al 7.709 -0.448 2.164", "Al 7.705 -4.655 2.170", "Ir 3.224 -6.787 2.188", "Ir 6.188 -2.542 2.188", "Al 10.702 -4.676 2.190", "Ir 0.223 -2.553 2.190", "Ir 12.183 -6.782 2.191", "Ir 9.184 -2.545 2.196", "Ir 0.202 -6.744 2.202", "Al 1.691 -0.414 2.211", "Ir 9.190 -6.769 2.216", "Al 10.690 -0.415 2.220", "Al 13.669 -4.642 2.223", "Ir 12.201 -2.519 2.238", "Al 4.686 -6.776 4.227", "Al 4.708 -2.540 4.230", "Al 1.700 -2.540 4.232", "Al 7.694 -6.776 4.242", "Al 7.683 -2.536 4.243", "Al 1.714 -6.766 4.244", "Al 13.682 -6.767 4.245", "Al 10.689 -2.532 4.254", "Al 10.695 -6.771 4.263", "Al 13.699 -2.528 4.270", "Ir 3.203 -4.654 4.275", "Ir 6.188 -0.420 4.278", "Ir 6.199 -4.676 4.279", "Ir 3.207 -0.441 4.280", "Ir 9.191 -4.657 4.303", "Ir 9.188 -0.429 4.304", "Ir 0.207 -0.413 4.306", "Ir 0.222 -4.661 4.308", "Ir 12.184 -4.652 4.310", "Ir 12.197 -0.421 4.319", "Ir 6.204 -2.549 6.345", "Ir 3.199 -2.542 6.352", "Ir 6.189 -6.773 6.352", "Ir 3.203 -6.778 6.354", "Ir 9.197 -6.788 6.363", "Ir 9.189 -2.535 6.367", "Ir 12.192 -6.770 6.367", "Ir 12.192 -2.543 6.370", "Ir 0.211 -2.528 6.379", "Ir 0.209 -6.780 6.386", "Al 4.686 -0.423 6.393", "Al 4.696 -4.660 6.400", "Al 7.716 -4.658 6.413", "Al 10.677 -4.656 6.414", "Al 7.689 -0.426 6.415", "Al 1.695 -4.653 6.423", "Al 13.701 -4.654 6.425", "Al 10.709 -0.423 6.433", "Al 1.703 -0.422 6.438", "Al 13.677 -0.416 6.462", "Ir 6.179 -0.414 8.431", "Ir 12.173 -4.635 8.432", "Al 4.720 -2.529 8.434", "Ir 3.218 -4.655 8.440", "Ir 6.209 -4.649 8.443", "Al 7.698 -6.756 8.461", "Ir 9.225 -4.654 8.467", "Ir 9.175 -0.428 8.468", "Ir 3.199 -0.420 8.483", "Ir 12.179 -0.408 8.489", "Ir 0.183 -4.631 8.492", "Al 1.718 -6.738 8.498", "Al 10.695 -2.516 8.502", "Al 4.668 -6.775 8.514", "Al 10.715 -6.777 8.520", "Ir 0.235 -0.415 8.524", "Al 1.672 -2.553 8.525", "Al 7.706 -2.553 8.531", "Al 13.666 -6.765 8.543", "Al 13.672 -2.510 8.547", "Ir 3.242 -2.619 10.443", "Ir 9.198 -6.797 10.481", "Ir 6.175 -6.774 10.491", "Ir 0.232 -6.734 10.510", "Ir 6.188 -2.503 10.528", "Ir 9.197 -2.590 10.554", "Ir 3.210 -6.717 10.581", "Ir 12.157 -2.337 10.584", "Ir 0.182 -2.567 10.595", "Al 7.650 -8.850 10.606", "Al 4.738 -4.626 10.629", "Ir 12.134 -6.979 10.641", "Ir 1.714 -8.874 10.845", "Ir 13.532 -4.679 10.882", "Ir 10.872 -4.646 10.905", "Al 7.737 -4.824 11.139", "Al 4.550 -0.548 11.144", "Al 1.681 -4.704 11.164", "Al 10.463 -0.543 11.321", "Al 13.935 -8.835 11.354", "Al 7.706 -2.564 12.530", "Al 2.090 -2.384 12.571", "Al 4.958 -6.785 12.584", "Al 10.398 -6.650 12.603", "Al 12.863 -3.280 12.818", "Al 13.896 -6.218 12.880", "O 1.837 -4.170 12.987", "O 7.443 -4.294 13.000", "O 4.596 -8.500 13.009", "O 10.126 -8.450 13.098", "O 13.882 -8.150 13.120", "O 12.740 -4.786 13.829", "O 8.110 -1.590 13.858", "O 5.478 -5.871 13.930", "O 12.936 -1.962 13.957", "O 2.799 -1.738 13.996", "O 0.230 -5.980 14.006", "O 10.454 -5.992 14.179", "Si 6.552 -4.757 14.329", "Si 9.147 -8.950 14.351", "Si 3.817 -0.574 14.378", "Si 1.227 -4.811 14.402", "Si 13.605 -0.603 14.482", "Si 11.472 -4.981 14.862", "O 5.798 -3.434 14.866", "O 8.302 -7.695 14.903", "O 3.043 -7.771 14.992", "O 0.460 -3.553 15.068", "O 10.727 -3.584 15.167", "O 12.717 -8.039 15.370", "O -0.087 -1.024 15.417", "O 4.961 -1.036 15.425", "O 2.385 -5.309 15.427", "O 7.586 -5.248 15.469", "O 10.072 -1.058 15.541", "Si 5.489 -2.413 16.084", "Si 8.052 -6.656 16.112", "Si 2.900 -6.665 16.158", "Si 0.396 -2.385 16.176", "O 12.142 -5.561 16.205", "Si 10.481 -2.430 16.274", "Si 12.743 -7.003 16.611", "O 1.837 -2.156 16.856", "O 4.334 -6.441 16.865", "O 6.838 -2.153 16.931", "O 9.405 -6.444 16.972", "O 4.346 -3.003 17.062", "O 6.879 -7.206 17.074", "O 11.840 -2.166 17.082", "O 14.233 -6.773 17.141", "O 1.851 -7.175 17.285", "O 9.340 -2.879 17.323", "O 14.332 -2.862 17.338", "O 11.751 -7.540 17.763", "Si 5.479 -7.019 17.852", "Si 2.969 -2.728 17.862", "Si 7.891 -2.731 18.007", "Si 12.944 -2.668 18.133", "Si 0.497 -7.018 18.146", "Si 10.300 -6.980 18.203", "O 5.083 -8.460 18.463", "O 2.523 -4.132 18.523", "O 7.445 -4.186 18.545", "O 12.455 -4.026 18.871", "O 9.557 -8.229 18.871", "O 0.178 -8.353 19.003", "O 3.164 -1.645 19.040", "O 5.652 -5.993 19.088", "O 0.604 -5.773 19.168", "O 13.100 -1.541 19.267", "O 10.494 -5.781 19.268", "O 7.949 -1.754 19.302", "Si 4.161 -9.015 19.674", "Si 6.529 -4.808 19.722", "Si 1.661 -4.700 19.766", "Si 11.456 -4.688 19.950", "Si 8.736 -9.006 19.998", "Si 14.060 -8.968 20.028", "O 3.363 -7.780 20.304", "O 5.573 -3.691 20.350", "O 0.865 -3.478 20.444", "O 10.487 -3.588 20.638", "O 13.079 -7.832 20.647", "O 7.726 -7.999 20.735", "O 5.027 -1.217 20.851", "O 2.591 -5.401 20.876", "O 7.480 -5.381 20.908", "O 9.794 -1.095 21.104", "O 12.342 -5.394 21.111", "O -0.183 -1.247 21.245", "Si 2.753 -6.888 21.498", "Si 5.235 -2.660 21.552", "Si 0.235 -2.728 21.717", "Si 7.678 -6.740 21.750", "Si 10.262 -2.475 21.775", "Si 12.788 -6.762 21.793", "O 1.376 -7.515 21.983", "O 13.974 -3.563 22.312", "O 3.992 -3.163 22.412", "O 6.492 -2.483 22.592", "O 9.058 -6.647 22.624", "O 11.622 -2.321 22.655", "O 3.704 -6.802 22.831", "O 6.495 -6.990 22.832", "O 14.031 -6.817 22.893", "O 9.151 -2.933 22.920", "O 11.668 -7.214 22.920", "O 1.255 -2.554 22.992", "Al 0.786 -7.559 23.604", "Al 12.872 -3.313 23.636", "Al 10.082 -7.589 23.799", "Al 7.383 -3.422 23.811", "Al 4.094 -3.410 24.145", "Al 4.183 -7.830 24.218", "Al 13.043 -7.752 24.338", "Al 7.105 -7.707 24.372"]}, "notes_on_the_results": {"doubts": ["The searches didn't all end on one form, so a lower one may have been missed.", "Every layer of the partner has left its own lattice, by 0.19 Å or more, so the values are for that distorted crystal.", "The bare, oxygen-rich face pairs its oxygens in ways that differ from case to case, and the lowest wasn't searched for, so its works may be high."]}, "run_times": ["search for the interface's forms with the learned potentials PET-MAD-XS and PET-MAD, 6 runs (182 atoms): 1,637 to 4,864 s each on 16 vCPUs (AMD EPYC).", "r²SCAN relaxation of a bulk crystal, in our DFT code, 2 runs (2 to 9 atoms): 8 to 10 s each on 8 vCPUs (AMD EPYC).", "r²SCAN relaxation, in our DFT code, 27 runs (182 to 228 atoms): 16 to 42 s each on one H200.", "anneals by molecular dynamics, and relaxations with a learned potential, and not DFT, 6 runs (188 to 190 atoms): 396 to 1,198 s each on one shared H100.", "r²SCAN relaxation, in our DFT code, 32 runs (186 to 228 atoms): 14 to 51 s each on one H100.", "r²SCAN single point, in our DFT code, 17 runs (188 to 228 atoms): 13 to 205 s each on one H100.", "search for the second interface's translation with the learned potential PET-MAD (228 atoms): 316 s on 8 vCPUs (AMD EPYC).", "search for rearranged first layers with the learned potential PET-MAD, 2 runs (228 atoms): 582 to 1,115 s each on 16 vCPUs (Intel Xeon).", "search for exchanges of unlike atoms with the learned potential PET-MAD, 2 runs (228 atoms): 517 to 1,054 s each on 16 vCPUs (Intel Xeon).", "r²SCAN relaxation, in our DFT code (228 atoms): 192 s on 32 vCPUs (AMD EPYC).", "r²SCAN+rVV10 relaxation of a bulk crystal, in our DFT code (2 atoms): 10 s on 8 vCPUs (AMD EPYC).", "r²SCAN+rVV10 single point, in our DFT code, 5 runs (222 to 228 atoms): 85 to 296 s each on one H100.", "PBEsol relaxation of a bulk crystal, in our DFT code (2 atoms): 8 s on 8 vCPUs (AMD EPYC).", "PBEsol single point, in our DFT code, 5 runs (222 to 228 atoms): 33 to 55 s each on one H100.", "RPBE relaxation of a bulk crystal, in our DFT code (2 atoms): 9 s on 8 vCPUs (AMD EPYC).", "RPBE single point, in our DFT code, 5 runs (222 to 228 atoms): 35 to 61 s each on one H100."]}